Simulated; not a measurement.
{"material": "P-3m1 La₂O₂Se(0001) on R-3m RbSmO₂(0001)", "family": "junctions of semiconductors and insulators", "design": {"substrate": "RbSmO2", "film": "La2O2Se", "fit": 1}, "method": "One abrupt interface between two stoichiometric slabs in vacuum, at 0 K, with the film strained to the substrate. Indices are on the axes of each space group's standard setting. Each crystal was relaxed beforehand in r²SCAN+rVV10 in VASP. The learned potential PET-MAD ranked its faces and endings, and with D3 chose the arrangement, and but for magnetic metals and some other magnets set the film's thinning and inner displacements and each slab's far face, which DFT holds as they are. r²SCAN+rVV10 in our DFT code (PAW, 480 eV, dipole correction) relaxed up to 6 Å on each side of the interface, and the same atoms of each slab alone, for up to three pairs of endings. The values are those of the pair with the highest work of separation less the cost of its two cuts, which is the potential's less what the bare slabs gain in DFT. Band edges are those of the unstrained bulk crystals in HSE06, plus any spin–orbit shift from r²SCAN in VASP, lined up by the atoms' potentials in each slab's middle, and followed to the interface along any field there.", "check_against_measurements": {"summary": "The valence offsets were compared with published measurements on 103 pairs, whatever face was measured, and the conduction offsets on 40, many of them derived from measured gaps. They were 0.91 and 0.93 eV off (root mean square). Half of the valence offsets were within 0.38 eV, but 19 missed by over 1 eV, and the worst by 3.9 eV. Sorted afterwards, those with a face that is said to be made neutral by a partly filled plane, or with a warning of a field, did no better than predicting no change, and those with a gap of over 6 eV were about 1.2 eV off. The work and the dipole are unchecked. About a fifth of the library was added after this comparison: most of its magnets, ordered alloys and semimetals, every crystal of over 24 atoms, and those with Pr, Nd or a noble gas.", "properties": {"valence offset": {"bar": "missed, with a mean error in a change of 0.92 eV, against a bar of 0.35 and 1.76 for predicting no change", "least_change_taken_as_resolved": "0.95 eV"}, "conduction offset": {"bar": "missed, with a mean error in a change of 0.70 eV, against a bar of 0.35 and 1.42 for predicting no change", "least_change_taken_as_resolved": "0.95 eV"}}}, "known_limit": "Where our DFT code holds a lanthanide's 4f shell in the core, it uses pslibrary's PAW files with an added f projector. That projector was set by agreement with VASP, so a repeat in VASP isn't wholly independent.", "warnings": ["The 4f electrons of Sm are held in the core, as for a trivalent atom, by pslibrary's PAW files with an added f projector that was set by agreement with VASP.", "Nothing tests how far the two crystals would react in time, or whether this interface could be grown. Other faces, endings or oxygen contents can give very different values."], "caution": "Some of these results are doubtful; see the notes after them.", "substrate": {"formula": "RbSmO2", "space_group": "R-3m", "lattice_lengths_A": [3.572, 3.572, 19.51], "face": "(0001)", "cells_in_the_ending": 2, "outer_planes_before_relaxing": "Rb, O₂ at 2.1 Å", "on_the_relaxed_bare_face": "each element's outermost atom lies at a depth of 0.0 Å for Rb, 1.7 Å for O and 2.9 Å for Sm", "hse06_gap_eV": 4.88, "r2scan_rvv10_gap_without_spin_orbit_coupling_eV": 3.89, "spin_orbit_coupling_included": true, "bare_ionisation_energy_eV": 2.38, "bare_electron_affinity_eV": -2.51}, "film": {"formula": "La2O2Se", "space_group": "P-3m1", "lattice_lengths_A": [4.074, 4.074, 7.153], "face": "(0001)", "cells_in_the_ending": 1, "outer_planes_before_relaxing": "O, La at 0.6 Å, Se at 2.7 Å", "on_the_relaxed_bare_face": "each element's outermost atom lies at a depth of 0.0 Å for O, 0.5 Å for La and 2.6 Å for Se", "note": "The lattice lengths are the unstrained crystal's, and the bare levels the strained film's.", "hse06_gap_eV": 3.26, "r2scan_rvv10_gap_without_spin_orbit_coupling_eV": 2.71, "spin_orbit_coupling_included": true, "bare_ionisation_energy_eV": 4.79, "bare_electron_affinity_eV": 1.52}, "fit": "3 cells of La₂O₂Se(0001) on 4 of RbSmO₂(0001), with [01-10] along [1-210], in 44.2 Å² and 93 atoms; the film is strained by +1.2% and +1.2% in the plane and −1.0% along its normal", "values": {"valence_offset_eV": -1.96, "conduction_offset_eV": -3.58, "work_of_separation_J_per_m2": 0.19, "shortest_distance_across_A": 3.09, "interface_dipole_eV": 0.45, "alignment": "staggered (type II), with the lower conduction edge in La₂O₂Se and the higher valence edge in RbSmO₂"}, "standard_errors": {}, "definitions": {"valence_offset_eV": "The film's valence edge less the substrate's.", "conduction_offset_eV": "The film's conduction edge less the substrate's.", "work_of_separation_J_per_m2": "The energy to part the interface into two relaxed slabs, with the film still strained.", "shortest_distance_across_A": "The shortest distance between an atom of the substrate and one of the film.", "interface_dipole_eV": "How far joining raises the film's levels against the substrate's, from where a common vacuum level puts them."}, "search": ["the learned potential PET-MAD, with D3's dispersion, relaxed 32 placings, and has a work of separation of 0.31 J/m² for this one", "RbSmO₂(0001) is made neutral by a partly filled outer plane, and ends, before relaxing and in 2 cells of its face, in Rb, O₂ at 2.1 Å", "La₂O₂Se ends, before relaxing and in one cell of its face, in O, La at 0.6 Å, Se at 2.7 Å", "the potential has no spin, and was given Y in place of Sm"], "other_endings": [], "bonding": "shortest distance across 3.09 Å (O–Rb, the film's atom first); contacts within 1.17 times their covalent radii and 0.7 Å of both atoms' shortest: O–Rb 2.3 per nm² at 3.09 Å, La–Rb 9.0 per nm² at 3.70–4.15 Å", "structure": {"cell_A": [[-7.144, 0.0, 0.0], [3.572, -6.187, 0.0], [0.0, 0.0, 56.0]], "symbols": "Rb O O Sm Sm O O Rb Rb O O Sm Sm O O Rb Rb O O Sm Sm O O Rb Rb O O Sm Sm O O Rb Rb O O Sm Sm O O Rb Rb O O Sm Sm O O Rb O La Se La O O La Se La O O La Se La O O La Se La O O La Se La O O La Se La O O La Se La O O La Se La O O La Se La O", "substrate_atoms": 48, "positions_from_the_learned_potential_A": [[-1.92, -3.17, 7.49], [-3.53, -4.1, 9.42], [-0.08, -4.17, 9.3], [0.01, -2.06, 10.37], [-1.81, -5.17, 10.5], [-1.76, -3.08, 11.59], [1.74, -3.12, 11.54], [0.0, -4.12, 13.63], [-3.57, -4.12, 13.63], [-1.79, -5.16, 15.7], [0.0, -2.06, 15.7], [1.79, -3.09, 16.88], [-1.79, -3.09, 16.88], [-0.0, -4.12, 18.06], [-3.57, -4.12, 18.06], [0.0, -2.06, 20.13], [-1.79, -5.16, 20.13], [-1.81, -3.1, 22.1], [-3.54, -6.17, 22.16], [-3.59, -4.14, 23.36], [0.01, -4.11, 23.24], [-0.05, -2.09, 24.31], [-1.73, -5.11, 24.41], [-1.7, -3.05, 26.28], [-3.7, -0.08, 7.49], [-5.32, -1.01, 9.42], [-1.86, -1.07, 9.3], [1.8, -5.15, 10.37], [-3.59, -2.07, 10.5], [0.02, -6.17, 11.59], [-0.04, -0.02, 11.54], [-1.79, -1.03, 13.63], [-5.36, -1.03, 13.63], [-3.57, -2.06, 15.7], [1.79, -5.16, 15.7], [3.57, -6.19, 16.88], [0.0, -6.19, 16.88], [-1.79, -1.03, 18.06], [-5.36, -1.03, 18.06], [1.79, -5.16, 20.13], [-3.57, -2.06, 20.13], [-3.59, -0.01, 22.1], [-5.33, -3.07, 22.16], [-5.38, -1.04, 23.37], [-1.77, -1.02, 23.24], [1.74, -5.18, 24.29], [-3.51, -2.02, 24.41], [0.11, -6.12, 26.23], [-0.42, -5.01, 48.51], [-2.81, -0.88, 47.99], [-5.18, -0.88, 45.93], [-0.42, -5.01, 43.87], [-2.8, -0.88, 43.25], [-0.42, -5.01, 41.49], [-2.8, -0.88, 40.87], [-5.18, -0.88, 38.83], [-0.42, -5.01, 36.79], [-2.8, -0.88, 36.17], [-0.42, -5.01, 34.41], [-2.81, -0.88, 33.82], [-5.19, -0.9, 31.71], [-0.45, -4.96, 29.77], [-2.75, -1.0, 29.04], [-0.42, -0.88, 48.51], [0.77, -2.94, 47.99], [-1.61, -2.94, 45.93], [-0.42, -0.88, 43.87], [0.77, -2.94, 43.25], [-0.42, -0.88, 41.49], [0.77, -2.94, 40.87], [-1.61, -2.95, 38.83], [-0.42, -0.88, 36.79], [0.77, -2.94, 36.17], [-0.42, -0.88, 34.41], [0.77, -2.95, 33.82], [-1.62, -2.93, 31.73], [-0.43, -0.91, 29.69], [0.65, -2.97, 29.09], [-4.0, -2.94, 48.51], [-2.81, -5.01, 47.99], [1.96, -5.0, 45.93], [-3.99, -2.94, 43.87], [-2.8, -5.01, 43.25], [-3.99, -2.94, 41.49], [-2.8, -5.01, 40.87], [1.96, -5.01, 38.83], [-3.99, -2.94, 36.79], [-2.8, -5.01, 36.17], [-3.99, -2.94, 34.41], [-2.81, -5.01, 33.82], [1.97, -5.02, 31.71], [-3.98, -2.96, 29.7], [-2.73, -4.92, 29.09]], "relaxed_positions_A": [[-1.92, -3.17, 7.49], [-3.53, -4.1, 9.42], [-0.08, -4.17, 9.3], [0.01, -2.06, 10.37], [-1.81, -5.17, 10.5], [-1.76, -3.08, 11.59], [1.74, -3.12, 11.54], [0.0, -4.12, 13.63], [-3.57, -4.12, 13.63], [-1.79, -5.16, 15.7], [0.0, -2.06, 15.7], [1.79, -3.09, 16.88], [-1.79, -3.09, 16.88], [0.0, -4.12, 18.06], [-3.57, -4.12, 18.06], [0.0, -2.06, 20.13], [-1.79, -5.16, 20.13], [-1.83, -3.11, 22.16], [-3.53, -6.16, 22.24], [-3.59, -4.14, 23.47], [0.0, -4.12, 23.28], [-0.06, -2.1, 24.46], [-1.71, -5.1, 24.59], [-1.63, -3.04, 26.33], [-3.7, -0.08, 7.49], [-5.32, -1.01, 9.42], [-1.86, -1.07, 9.3], [1.8, -5.15, 10.37], [-3.59, -2.07, 10.5], [0.02, -6.17, 11.59], [-0.04, -0.02, 11.54], [-1.79, -1.03, 13.63], [-5.36, -1.03, 13.63], [-3.57, -2.06, 15.7], [1.79, -5.16, 15.7], [3.57, -6.19, 16.88], [0.0, -6.19, 16.88], [-1.79, -1.03, 18.06], [-5.36, -1.03, 18.06], [1.79, -5.16, 20.13], [-3.57, -2.06, 20.13], [-3.61, -0.02, 22.17], [-5.31, -3.06, 22.23], [-5.38, -1.04, 23.46], [-1.78, -1.03, 23.28], [1.73, -5.19, 24.46], [-3.48, -2.01, 24.61], [0.14, -6.12, 26.3], [-0.43, -5.01, 48.52], [-2.81, -0.88, 47.99], [-5.19, -0.88, 45.93], [-0.43, -5.01, 43.87], [-2.81, -0.89, 43.25], [-0.43, -5.01, 41.49], [-2.81, -0.89, 40.87], [-5.19, -0.89, 38.83], [-0.43, -5.01, 36.79], [-2.81, -0.89, 36.17], [-0.43, -5.01, 34.41], [-2.81, -0.89, 33.79], [-5.19, -0.9, 31.75], [-0.44, -4.98, 29.77], [-2.78, -0.94, 29.15], [-0.43, -0.89, 48.52], [0.76, -2.95, 47.99], [-1.61, -2.95, 45.93], [-0.43, -0.89, 43.87], [0.76, -2.95, 43.25], [-0.43, -0.89, 41.49], [0.77, -2.95, 40.87], [-1.61, -2.95, 38.83], [-0.43, -0.89, 36.79], [0.76, -2.95, 36.17], [-0.43, -0.89, 34.41], [0.76, -2.95, 33.79], [-1.62, -2.93, 31.76], [-0.42, -0.89, 29.68], [0.7, -2.96, 29.19], [-4.0, -2.95, 48.52], [-2.81, -5.01, 47.99], [1.96, -5.01, 45.93], [-4.0, -2.95, 43.87], [-2.81, -5.01, 43.25], [-4.0, -2.95, 41.49], [-2.81, -5.01, 40.87], [1.96, -5.01, 38.83], [-4.0, -2.95, 36.79], [-2.81, -5.01, 36.17], [-4.0, -2.95, 34.41], [-2.81, -5.01, 33.79], [1.97, -5.01, 31.75], [-4.0, -2.95, 29.68], [-2.77, -4.96, 29.19]], "largest_force_eV_per_A": 0.045}, "notes_on_the_results": {"warnings": ["Alone, the slab of RbSmO₂ has states deep in its gap, as a face that isn't fully reconstructed does. Its bare levels, the dipole and the work may therefore be far from a real surface's, and so may the line-up where the crystals hardly bond."]}, "run_times": ["structure search with the learned potential PET-MAD and D3 (93 atoms): 103 s on 16 vCPUs (AMD EPYC).", "r²SCAN+rVV10 potentials and edges of a bulk crystal in our DFT code, 2 runs (4 to 5 atoms): 5 to 6 s each on 16 vCPUs (AMD EPYC, Intel Xeon).", "HSE06 band edges of a bulk crystal in our DFT code (4 atoms): 40 s on 16 vCPUs (AMD EPYC).", "HSE06 band edges of a bulk crystal in our DFT code (5 atoms): 7 s on 16 vCPUs (AMD EPYC).", "r²SCAN+rVV10 relaxation of a slab in our DFT code, 3 runs (45 to 93 atoms): 54 to 861 s each on 16 vCPUs (AMD EPYC).", "r²SCAN+rVV10 single point of a slab in our DFT code, 3 runs (45 to 93 atoms): 30 to 860 s each on 16 vCPUs (AMD EPYC, Intel Xeon)."]}